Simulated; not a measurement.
{"formula": "MgIrAl5", "space_group": "P4/mmm", "property": "Bader charges", "method": {"name": "r²SCAN, with Bader's analysis of the density", "program": "our DFT code", "known_error": "In our tests on over 100 crystals, our DFT code's and VASP's mean charges of an element differed by 0.01 e in the median, and by about 0.3 e at most, in perchlorates, where our DFT code's match a calculation with all the electrons."}, "notes": ["Sites are numbered by element in the order of the structure's list, and are given only where an element's atoms differ by 0.05 e or more.", "A Bader charge is not an oxidation state: in a salt it's usually smaller, and in an alloy it also counts how the atoms share the space.", "Our own script averages the atoms' charges, and gives any maximum of the density on a bond between two like atoms of a non-metal or metalloid to those atoms.", "Electrons between the atoms, as in an electride, count as an atom's unless the density has a maximum there.", "The values leave out spin–orbit coupling."], "structure": {"cell": {"a": 4.27, "c": 6.503}, "sites": [["Mg", "1a", 0, 0, 0], ["Ir", "1b", 0, 0, 0.5], ["Al", "1c", 0.5, 0.5, 0], ["Al", "4i", 0, 0.5, 0.2933]], "relaxed_in": "r²SCAN", "starting_structure": "a guess, made by putting other elements into a known structure and scaling its cell"}, "values": {"mean_charges_e": {"Mg": 1.6, "Ir": -5.15, "Al": 0.71}, "charges_of_unlike_sites_e": {"Al1": -1.18, "Al2": 1.18}, "mean_basin_volumes_Å3": {"Mg": 5.7, "Ir": 41.5, "Al": 14.3}}, "ground_state": {"method": "r²SCAN", "program": "our DFT code", "energy_above_hull_meV_per_atom": 51, "magnetic_order": "none"}, "run_times": {"this_property": ["Our DFT code, r²SCAN single point with Bader charges (7 atoms, 720 k-points): 9 s on 4 vCPUs (AMD EPYC)."]}}